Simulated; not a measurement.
{"subject": "Diffusion of H as an interstitial along the Σ5 (310)[001] symmetric tilt boundary of NiAl (CsCl type)", "series": ["Interstitials diffusing along the Σ5 (310)[001] symmetric tilt boundary of NiAl (CsCl type), in which the moving element changes", "Diffusion of H as an interstitial along grain boundaries of NiAl (CsCl type), in which the boundary changes"], "method": "Plane-wave PAW r²SCAN, at a cutoff of 510 eV, with no spin–orbit coupling, zero-point energy, tunnelling or entropy. The periodic cell has 168 sites and one defect, 8.6 Å from its images. Its size is fixed, as are the atoms at its second boundary, 13.1 Å away. The perfect crystal's cell has 128 sites, and meshes that are about as dense. A learned potential proposed the defect's forms and the hops between them, some of several atoms at once, within about 4.5 Å of the boundary. An optimiser of ours then relaxed on r²SCAN's forces the forms that might be lowest, and the forms and saddles of the lowest routes, aiming at 0.03 eV/Å, on 5 k-points and with a Gaussian smearing of 0.25 eV. Those runs had no spin. Hops in which atoms pass from site to site in a ring round the cell, or that take an antisite about half its width from the rest of the defect, were left out. Each relaxed hop was traced from end to end, in steps that move no atom by more than about 0.7 Å, so a short one may have no points but its ends and its top. No frequencies were calculated. Each energy is a single point on 28 k-points, with a search for lower electronic states, extrapolated from a smearing of 0.15 eV. There the program solves a few k-points and interpolates to the rest, and the search's trials take a coarser mesh. The other methods are such single points on r²SCAN's deciding structures, on 28 k-points, scaled to their own volume of NiAl: PBEsol (480 eV, lengths × 0.9993) and RPBE (480 eV, lengths × 1.0186). Lengths, charges and moments are r²SCAN's. A route is a chain of hops that carries H on without end, at least partly along the named direction, and its migration barrier is its highest point over that defect's lowest form. Each migration barrier counts from the lowest state in its own cell, so where the boundary binds the mover it can have a higher one than the crystal and still carry more.", "known_errors": "In random cases without a gap, a second search, twice as hard and on another potential, changed the easiest direction's value by 0.03 eV on average (2% of the mean value), and by over 0.1 eV in 4 of 32, and the other direction's by 0.02 eV on average (1% of the mean value), and by over 0.1 eV in 3 of 32. In tests, mostly of metals' grain boundaries, a new search in a cell of about twice the area changed the easiest direction's value by 0.15 eV on average (8% of the mean value), and by over 0.1 eV in 7 of 12, and the other direction's by 0.13 eV on average (6% of the mean value), and by over 0.1 eV in 3 of 11. One ordered boundary or interface at 0 K isn't a real one, which is more disordered and has many routes.", "lab_check": "Too few measurements could be compared to pass or fail our migration barriers in conducting compounds. The mean error of r²SCAN was 1.56 eV for 3 loosely measured activation energies of guests in films of TiN (205% of their size, with all of ours too high). Such measurements disagree widely, and a film may have open gaps between its grains.", "clean_boundary": {"method": "r²SCAN", "crystal": "CsCl type", "sigma": 5, "disorientation_deg": 36.87, "energy_J_m2": 1.22, "excess_volume_A": 0.39, "work_of_separation_J_m2": 3.52, "roomiest_hole_radius_A": 2.18, "roomiest_hole_radius_in_the_bulk_A": 1.6, "repeat_in_coincidence_cells": 1, "found_by": "A search of 664 trials on interatomic potentials, ranked by the learned PET-MAD, varied the grains' slide, the boundary's number of atoms and its repeat, at the crystal's composition. r²SCAN relaxed the lowest candidates, and this is the lowest of those that ended soundly, or the simplest that ties with it."}, "in_the_perfect_crystal": [{"defect": "H as an interstitial", "searched": {"PET-MAD": {"starts": 19, "forms": 1, "paths": 5}, "r²SCAN": {"forms": 1, "paths": 1}}, "forms": [{"form": "A", "H": {"neighbours_A": {"Ni": [1.57, 1.57]}, "next_atom_beyond_those_A": 2.06, "Voronoi_volume_A3": 6.7, "Bader_charge_e": -0.65}, "over_the_lowest_form_eV": {"r²SCAN": 0.0}}], "main_hops": [{"hop": 1, "between_forms": ["A", "A"], "atoms_that_move_A": [["H", 2.03]], "H_at_the_top": {"neighbours_A": {"Ni": [1.52, 2.02, 2.02], "Al": [1.74, 1.74]}, "next_atom_beyond_those_A": 2.59, "Voronoi_volume_A3": 6.8}, "top_over_its_two_ends_eV": {"r²SCAN": [0.55, 0.55]}, "top_over_the_lowest_form_eV": {"r²SCAN": 0.55}}], "lowest_route_in_any_direction": {"hops_in_a_repeat": 2, "repeat_A": 2.86, "highest_hop": 1, "migration_barrier_eV": {"r²SCAN": 0.55, "PBEsol": 0.56, "RPBE": 0.5}}}], "at_the_boundary": [{"defect": "H as an interstitial", "searched": {"PET-MAD": {"starts": 119, "forms": 20, "paths": 104}, "r²SCAN": {"forms": 7, "paths": 7, "further_tops_looked_at": 2}}, "forms": [{"form": "A", "H": {"height_A": 0.01, "neighbours_A": {"Ni": [1.66, 1.66, 1.71]}, "next_atom_beyond_those_A": 2.5, "Voronoi_volume_A3": 9.0}, "over_the_lowest_form_eV": {"r²SCAN": 0.0}}, {"form": "B", "H": {"height_A": 0.0, "neighbours_A": {"Ni": [1.82, 1.83, 1.83, 1.84], "Al": [2.02]}, "next_atom_beyond_those_A": 2.61, "Voronoi_volume_A3": 7.9}, "over_the_lowest_form_eV": {"r²SCAN": 0.18}}, {"form": "C", "H": {"height_A": 0.0, "neighbours_A": {"Ni": [1.63, 1.63], "Al": [1.98, 1.98]}, "next_atom_beyond_those_A": 2.71, "Voronoi_volume_A3": 8.2}, "over_the_lowest_form_eV": {"r²SCAN": 0.44}}, {"form": "D", "H": {"height_A": 0.56, "neighbours_A": {"Ni": [1.52]}, "next_atom_beyond_those_A": 2.09, "Voronoi_volume_A3": 8.6}, "over_the_lowest_form_eV": {"r²SCAN": 0.51}}, {"form": "E", "H": {"height_A": 1.09, "neighbours_A": {"Ni": [1.57, 1.59], "Al": [1.93, 1.93]}, "next_atom_beyond_those_A": 2.43, "Voronoi_volume_A3": 7.4}, "over_the_lowest_form_eV": {"r²SCAN": 0.67}}, {"form": "F", "H": {"height_A": 0.01, "neighbours_A": {"Ni": [1.54, 1.54], "Al": [1.85, 1.86]}, "next_atom_beyond_those_A": 2.69, "Voronoi_volume_A3": 7.4}, "over_the_lowest_form_eV": {"r²SCAN": 0.69}}, {"form": "G", "H": {"height_A": 0.0, "neighbours_A": {"Ni": [1.55], "Al": [1.97, 1.98, 1.98, 1.99]}, "next_atom_beyond_those_A": 2.87, "Voronoi_volume_A3": 8.3}, "over_the_lowest_form_eV": {"r²SCAN": 0.73}}], "main_hops": [{"hop": 1, "between_forms": ["A", "B"], "atoms_that_move_A": [["H", 1.77]], "H_at_the_top": {"height_A": 0.0, "neighbours_A": {"Ni": [1.61, 1.61]}, "next_atom_beyond_those_A": 2.35, "Voronoi_volume_A3": 8.4}, "top_over_its_two_ends_eV": {"r²SCAN": [0.29, 0.11]}, "top_over_the_lowest_form_eV": {"r²SCAN": 0.29}}, {"hop": 2, "between_forms": ["F", "E"], "atoms_that_move_A": [["H", 1.26]], "H_at_the_top": {"height_A": 0.5, "neighbours_A": {"Ni": [1.56, 1.94, 1.95], "Al": [1.84, 1.84]}, "next_atom_beyond_those_A": 2.86, "Voronoi_volume_A3": 7.4}, "top_over_its_two_ends_eV": {"r²SCAN": [0.17, 0.19]}, "top_over_the_lowest_form_eV": {"r²SCAN": 0.86}}, {"hop": 3, "between_forms": ["D", "E"], "atoms_that_move_A": [["H", 1.72]], "H_at_the_top": {"height_A": 0.75, "neighbours_A": {"Ni": [1.5], "Al": [1.8, 1.8]}, "next_atom_beyond_those_A": 2.17, "Voronoi_volume_A3": 8.8}, "top_over_its_two_ends_eV": {"r²SCAN": [0.39, 0.23]}, "top_over_the_lowest_form_eV": {"r²SCAN": 0.9}}, {"hop": 4, "between_forms": ["G", "D"], "atoms_that_move_A": [["H", 1.63]], "H_at_the_top": {"height_A": 0.0, "neighbours_A": {"Al": [1.77, 1.77]}, "next_atom_beyond_those_A": 2.24, "Voronoi_volume_A3": 8.8}, "top_over_its_two_ends_eV": {"r²SCAN": [0.32, 0.54]}, "top_over_the_lowest_form_eV": {"r²SCAN": 1.05}}, {"hop": 5, "between_forms": ["G", "C"], "atoms_that_move_A": [["H", 2.82]], "H_at_the_top": {"height_A": 0.0, "neighbours_A": {"Ni": [1.54], "Al": [1.72, 1.72]}, "next_atom_beyond_those_A": 2.36, "Voronoi_volume_A3": 8.5}, "top_over_its_two_ends_eV": {"r²SCAN": [0.34, 0.63]}, "top_over_the_lowest_form_eV": {"r²SCAN": 1.07}}], "lowest_route_along_[001]": {"hops_in_a_repeat": 2, "repeat_A": {"[001]": 2.86, "[1-30]": 0.0}, "highest_hop": 1, "migration_barrier_eV": {"r²SCAN": 0.29, "PBEsol": 0.24, "RPBE": 0.23}}, "lowest_route_along_[1-30]": {"hops_in_a_repeat": 7, "repeat_A": {"[001]": 5.73, "[1-30]": 9.06}, "highest_hop": 5, "migration_barrier_eV": {"r²SCAN": 1.07, "PBEsol": 1.07, "RPBE": 0.94}}}], "result": {"in the perfect crystal": {"migration_barrier_eV": {"r²SCAN": 0.55, "PBEsol": 0.56, "RPBE": 0.5}}, "along [001]": {"migration_barrier_eV": {"r²SCAN": 0.29, "PBEsol": 0.24, "RPBE": 0.23}}, "along [1-30]": {"migration_barrier_eV": {"r²SCAN": 1.07, "PBEsol": 1.07, "RPBE": 0.94}}, "segregation_energy_eV_negative_if_bound": {"r²SCAN": -0.8, "PBEsol": -0.75, "RPBE": -0.69}, "easiest_top_over_the_lowest_state_in_the_perfect_crystal_eV": {"r²SCAN": -0.51, "PBEsol": -0.51, "RPBE": -0.46}, "easiest_direction_less_the_perfect_crystal_eV": {"r²SCAN": -0.27, "PBEsol": -0.32, "RPBE": -0.26}, "agreement": "The methods agree on the sign. In r²SCAN, PBEsol and RPBE the migration barrier is lower along the boundary. They span 0.06 eV, or 19% of the largest.", "with_the_segregation_energy_counted": {"about": "That difference plus the segregation energy is the change in the activation energy of the flux that this defect carries, while it's dilute and in equilibrium with the perfect crystal. A strongly bound one soon fills its sites, and then gains less. Another defect may carry more.", "easiest_direction_less_the_perfect_crystal_eV": {"r²SCAN": -1.07, "PBEsol": -1.07, "RPBE": -0.96}, "agreement": "The methods agree on the sign. In r²SCAN, PBEsol and RPBE that flux has a lower activation energy along the boundary. They span 0.11 eV, or 10% of the largest."}, "log10_rates": {"about": "The common logarithm of (kT/h) exp(−E/kT), per second, with that migration barrier as E. The prefactor is assumed, and entropies and correlation are left out, so it may be off by a few powers of ten. It's for a defect that is already there.", "at_100_C": {"easiest direction": {"r²SCAN": 9.0, "PBEsol": 9.6, "RPBE": 9.8, "spread": 0.8}, "perfect crystal": {"r²SCAN": 5.5, "PBEsol": 5.3, "RPBE": 6.1, "spread": 0.8}}, "at_400_C": {"easiest direction": {"r²SCAN": 11.0, "PBEsol": 11.4, "RPBE": 11.4, "spread": 0.4}, "perfect crystal": {"r²SCAN": 9.0, "PBEsol": 9.0, "RPBE": 9.4, "spread": 0.4}}}}, "structures": {"of": "H as an interstitial, at the boundary, relaxed in r²SCAN", "cell_A": [[8.5913, 0.0, 0.0], [0.0, 9.056, 0.0], [0.0, 0.0, 26.1439]], "boundary_at_z_A": 13.07, "symbols": "Al Ni Ni Al Al Al Al Ni Al Ni Ni Al Al Al Al Ni Al Ni Ni Al Al Al Al Ni Ni Al Ni Ni Al Ni Al Al Ni Al Ni Ni Al Al Ni Al Ni Ni Al Ni Al Al Ni Al Ni Ni Al Al Ni Al Ni Ni Al Ni Al Al Ni Al Ni Ni Al Al Ni Al Ni Ni Al Ni Ni Al Ni Ni Al Ni Al Al Ni Al Ni Ni Al Al Ni Al Ni Ni Al Ni Al Al Ni Al Ni Ni Al Al Ni Al Ni Ni Al Ni Al Al Ni Al Ni Ni Al Al Ni Al Ni Ni Al Ni Ni Al Ni Ni Al Ni Al Al Ni Al Ni Ni Al Al Ni Al Ni Ni Al Ni Al Al Ni Al Ni Ni Al Al Ni Al Ni Ni Al Ni Al Al Ni Al Ni Ni Al Al Ni Al Ni Ni Al Ni H", "lowest_form_A": [[1.43, 5.4, 0.0], [0.0, 1.01, 0.0], [0.0, 7.2, 1.18], [1.43, 2.71, 1.27], [1.43, 0.0, 1.85], [1.43, 0.0, 24.29], [1.43, 2.71, 24.87], [0.0, 7.2, 24.96], [4.3, 5.4, 0.0], [2.86, 1.01, 0.0], [2.86, 7.2, 1.18], [4.3, 2.71, 1.27], [4.3, 0.0, 1.85], [4.3, 0.0, 24.29], [4.3, 2.71, 24.87], [2.86, 7.2, 24.96], [7.16, 5.4, 0.0], [5.73, 1.01, 0.0], [5.73, 7.2, 1.18], [7.16, 2.71, 1.27], [7.16, 0.0, 1.85], [7.16, 0.0, 24.29], [7.16, 2.71, 24.87], [5.73, 7.2, 24.96], [0.0, 4.57, 2.01], [1.43, 6.34, 2.91], [0.0, 1.77, 2.97], [0.0, 8.17, 3.73], [1.43, 3.62, 3.85], [0.0, 5.44, 4.72], [1.43, 0.89, 4.74], [1.43, 7.26, 5.58], [0.0, 2.69, 5.67], [1.43, 4.52, 6.53], [0.0, -0.01, 6.53], [0.0, 6.35, 7.39], [1.43, 1.78, 7.48], [1.44, 8.16, 8.33], [0.0, 3.61, 8.34], [1.43, 5.43, 9.22], [0.0, 0.88, 9.34], [0.0, 7.28, 10.11], [1.44, 2.71, 10.15], [0.0, 4.48, 11.07], [1.46, 9.04, 11.17], [1.44, 6.34, 11.8], [0.0, 1.85, 11.87], [1.44, 3.65, 13.07], [0.01, 8.06, 13.07], [0.0, 1.85, 14.28], [1.44, 6.34, 14.35], [1.46, 9.04, 14.97], [0.0, 4.48, 15.08], [1.44, 2.71, 16.0], [0.0, 7.28, 16.04], [0.0, 0.88, 16.81], [1.43, 5.43, 16.93], [0.0, 3.61, 17.81], [1.43, 8.16, 17.82], [1.43, 1.78, 18.67], [0.0, 6.35, 18.76], [1.43, 4.52, 19.62], [0.0, -0.01, 19.62], [0.0, 2.69, 20.47], [1.43, 7.26, 20.56], [1.43, 0.89, 21.41], [0.0, 5.44, 21.42], [1.43, 3.62, 22.3], [0.0, 8.17, 22.41], [0.0, 1.77, 23.18], [1.43, 6.34, 23.23], [0.0, 4.57, 24.14], [2.86, 4.57, 2.01], [4.3, 6.34, 2.91], [2.86, 1.77, 2.97], [2.86, 8.17, 3.73], [4.3, 3.62, 3.85], [2.86, 5.44, 4.72], [4.3, 0.89, 4.74], [4.3, 7.26, 5.58], [2.86, 2.7, 5.67], [4.3, 4.52, 6.53], [2.86, -0.0, 6.53], [2.86, 6.35, 7.39], [4.3, 1.79, 7.47], [4.3, 8.16, 8.32], [2.87, 3.61, 8.34], [4.3, 5.42, 9.21], [2.88, 0.88, 9.32], [2.88, 7.27, 10.09], [4.3, 2.71, 10.15], [2.87, 4.48, 11.06], [4.3, 9.04, 11.21], [4.3, 6.34, 11.8], [2.87, 1.85, 11.89], [4.3, 3.66, 13.07], [2.87, 8.04, 13.07], [2.88, 1.86, 14.26], [4.3, 6.34, 14.35], [4.3, 9.04, 14.93], [2.87, 4.48, 15.08], [4.3, 2.71, 16.0], [2.88, 7.27, 16.06], [2.88, 0.88, 16.83], [4.3, 5.42, 16.93], [2.87, 3.61, 17.81], [4.3, 8.15, 17.82], [4.3, 1.79, 18.68], [2.86, 6.35, 18.76], [4.3, 4.53, 19.62], [2.86, -0.0, 19.62], [2.86, 2.7, 20.47], [4.3, 7.26, 20.56], [4.3, 0.89, 21.41], [2.86, 5.44, 21.42], [4.3, 3.62, 22.3], [2.86, 8.17, 22.41], [2.86, 1.77, 23.18], [4.3, 6.34, 23.23], [2.86, 4.57, 24.14], [5.73, 4.57, 2.01], [7.16, 6.34, 2.91], [5.73, 1.77, 2.97], [5.73, 8.17, 3.73], [7.16, 3.62, 3.85], [5.73, 5.44, 4.72], [7.16, 0.89, 4.74], [7.16, 7.26, 5.58], [5.73, 2.7, 5.67], [7.16, 4.52, 6.53], [5.73, -0.0, 6.53], [5.73, 6.35, 7.39], [7.16, 1.78, 7.48], [7.16, 8.16, 8.33], [5.73, 3.61, 8.34], [7.16, 5.43, 9.22], [5.72, 0.88, 9.32], [5.72, 7.27, 10.09], [7.16, 2.71, 10.15], [5.73, 4.48, 11.06], [7.13, 9.04, 11.17], [7.16, 6.34, 11.8], [5.72, 1.85, 11.89], [7.16, 3.66, 13.07], [5.73, 8.05, 13.07], [5.72, 1.85, 14.26], [7.16, 6.34, 14.35], [7.14, 9.04, 14.98], [5.73, 4.48, 15.08], [7.16, 2.71, 16.0], [5.72, 7.27, 16.06], [5.72, 0.88, 16.83], [7.16, 5.43, 16.93], [5.73, 3.61, 17.81], [7.16, 8.16, 17.82], [7.16, 1.78, 18.67], [5.73, 6.35, 18.76], [7.16, 4.52, 19.62], [5.73, -0.0, 19.62], [5.73, 2.7, 20.47], [7.16, 7.26, 20.56], [7.16, 0.89, 21.41], [5.73, 5.44, 21.42], [7.16, 3.62, 22.3], [5.73, 8.17, 22.41], [5.73, 1.77, 23.18], [7.16, 6.34, 23.23], [5.73, 4.57, 24.14], [-0.0, 0.72, 13.08]], "top_of_the_easiest_route_A": [[1.43, 5.4, 0.0], [0.0, 1.01, 0.0], [0.0, 7.2, 1.18], [1.43, 2.71, 1.27], [1.43, 0.0, 1.85], [1.43, 0.0, 24.29], [1.43, 2.71, 24.87], [0.0, 7.2, 24.96], [4.3, 5.4, 0.0], [2.86, 1.01, 0.0], [2.86, 7.2, 1.18], [4.3, 2.71, 1.27], [4.3, 0.0, 1.85], [4.3, 0.0, 24.29], [4.3, 2.71, 24.87], [2.86, 7.2, 24.96], [7.16, 5.4, 0.0], [5.73, 1.01, 0.0], [5.73, 7.2, 1.18], [7.16, 2.71, 1.27], [7.16, 0.0, 1.85], [7.16, 0.0, 24.29], [7.16, 2.71, 24.87], [5.73, 7.2, 24.96], [0.0, 4.57, 2.01], [1.43, 6.34, 2.91], [0.0, 1.77, 2.97], [0.0, 8.17, 3.73], [1.43, 3.62, 3.85], [0.0, 5.44, 4.72], [1.43, 0.89, 4.74], [1.43, 7.26, 5.59], [0.0, 2.69, 5.67], [1.43, 4.52, 6.53], [0.0, -0.01, 6.53], [0.0, 6.35, 7.39], [1.43, 1.78, 7.48], [1.43, 8.16, 8.33], [0.0, 3.61, 8.33], [1.44, 5.43, 9.21], [0.0, 0.88, 9.34], [0.0, 7.27, 10.1], [1.44, 2.72, 10.14], [0.0, 4.48, 11.06], [1.45, 9.02, 11.16], [1.44, 6.35, 11.8], [0.02, 1.85, 11.87], [1.44, 3.71, 13.07], [0.0, 8.04, 13.07], [0.02, 1.85, 14.28], [1.44, 6.35, 14.35], [1.45, 9.02, 14.98], [0.01, 4.48, 15.08], [1.44, 2.72, 16.01], [0.0, 7.27, 16.05], [0.0, 0.88, 16.81], [1.44, 5.43, 16.93], [0.0, 3.61, 17.81], [1.43, 8.16, 17.82], [1.43, 1.78, 18.67], [0.0, 6.35, 18.76], [1.43, 4.52, 19.62], [0.0, -0.01, 19.62], [0.0, 2.69, 20.47], [1.43, 7.26, 20.56], [1.43, 0.89, 21.41], [0.0, 5.44, 21.42], [1.43, 3.62, 22.3], [0.0, 8.17, 22.41], [0.0, 1.77, 23.18], [1.43, 6.34, 23.23], [0.0, 4.57, 24.14], [2.86, 4.57, 2.01], [4.3, 6.34, 2.91], [2.86, 1.77, 2.97], [2.87, 8.17, 3.74], [4.3, 3.62, 3.85], [2.87, 5.44, 4.72], [4.3, 0.89, 4.74], [4.3, 7.26, 5.59], [2.87, 2.69, 5.68], [4.3, 4.52, 6.53], [2.86, -0.01, 6.53], [2.87, 6.35, 7.39], [4.3, 1.78, 7.47], [4.3, 8.16, 8.32], [2.87, 3.61, 8.34], [4.3, 5.42, 9.22], [2.87, 0.88, 9.33], [2.88, 7.27, 10.09], [4.3, 2.71, 10.15], [2.87, 4.47, 11.06], [4.3, 9.04, 11.22], [4.3, 6.34, 11.8], [2.87, 1.85, 11.88], [4.3, 3.65, 13.07], [2.88, 8.03, 13.07], [2.87, 1.86, 14.27], [4.3, 6.34, 14.35], [4.3, 9.04, 14.93], [2.87, 4.48, 15.08], [4.3, 2.71, 16.0], [2.88, 7.27, 16.06], [2.88, 0.88, 16.82], [4.3, 5.42, 16.93], [2.87, 3.61, 17.81], [4.3, 8.16, 17.82], [4.3, 1.78, 18.67], [2.87, 6.35, 18.76], [4.3, 4.53, 19.62], [2.87, -0.01, 19.62], [2.87, 2.69, 20.47], [4.3, 7.26, 20.56], [4.3, 0.89, 21.41], [2.87, 5.44, 21.42], [4.3, 3.62, 22.3], [2.87, 8.17, 22.41], [2.86, 1.77, 23.18], [4.3, 6.34, 23.23], [2.87, 4.57, 24.14], [5.73, 4.57, 2.01], [7.16, 6.34, 2.91], [5.73, 1.77, 2.97], [5.73, 8.17, 3.74], [7.16, 3.62, 3.85], [5.73, 5.44, 4.72], [7.16, 0.89, 4.74], [7.16, 7.26, 5.58], [5.73, 2.69, 5.67], [7.16, 4.52, 6.53], [5.73, -0.01, 6.53], [5.73, 6.35, 7.39], [7.16, 1.78, 7.48], [7.16, 8.16, 8.33], [5.73, 3.61, 8.34], [7.16, 5.43, 9.22], [5.72, 0.88, 9.33], [5.73, 7.27, 10.1], [7.16, 2.72, 10.14], [5.73, 4.47, 11.07], [7.15, 9.04, 11.2], [7.16, 6.34, 11.8], [5.74, 1.85, 11.89], [7.17, 3.65, 13.07], [5.74, 8.04, 13.07], [5.74, 1.85, 14.26], [7.16, 6.34, 14.35], [7.15, 9.04, 14.95], [5.73, 4.47, 15.08], [7.16, 2.72, 16.01], [5.73, 7.27, 16.05], [5.72, 0.87, 16.82], [7.16, 5.43, 16.93], [5.73, 3.61, 17.81], [7.16, 8.16, 17.82], [7.16, 1.78, 18.67], [5.73, 6.35, 18.76], [7.16, 4.52, 19.62], [5.73, -0.01, 19.61], [5.73, 2.7, 20.47], [7.16, 7.26, 20.56], [7.16, 0.89, 21.41], [5.73, 5.44, 21.42], [7.16, 3.62, 22.3], [5.73, 8.17, 22.41], [5.73, 1.77, 23.18], [7.16, 6.34, 23.23], [5.73, 4.57, 24.14], [0.93, 1.27, 13.08]]}, "run_times": ["search for forms and paths on the learned potential PET-MAD (169 atoms): 1,140 s on 16 vCPUs (AMD EPYC).", "r²SCAN relaxations of forms, paths and saddles in the DFT code, 18 runs (129 to 169 atoms): 162 to 1,943 s each on 8 vCPUs (AMD EPYC, Intel Xeon).", "search for forms and paths on the learned potential PET-MAD, 7 runs (129 to 169 atoms): 2 to 420 s each on 8 vCPUs (AMD EPYC, Intel Xeon).", "r²SCAN single point, with a search for lower electronic states, in the DFT code, 13 runs (129 to 169 atoms): 43 to 64 s each on one H100.", "PBEsol stresses of the perfect crystal, for its lattice, in the DFT code (2 atoms): 5 s on 16 vCPUs (AMD EPYC).", "PBEsol single point, with a search for lower electronic states, in the DFT code, 4 runs (169 atoms): 23 to 39 s each on one H100.", "RPBE stresses of the perfect crystal, for its lattice, in the DFT code (2 atoms): 7 s on 16 vCPUs (AMD EPYC).", "RPBE single point, with a search for lower electronic states, in the DFT code, 4 runs (169 atoms): 24 to 38 s each on one H100.", "r²SCAN single point, with a search for lower electronic states, in the DFT code, 2 runs (129 to 168 atoms): 327 to 787 s each on 16 vCPUs (AMD EPYC, Intel Xeon).", "PBEsol single point, with a search for lower electronic states, in the DFT code, 3 runs (129 to 168 atoms): 96 to 696 s each on 16 vCPUs (Intel Xeon).", "RPBE single point, with a search for lower electronic states, in the DFT code, 3 runs (129 to 168 atoms): 78 to 708 s each on 16 vCPUs (AMD EPYC, Intel Xeon).", "r²SCAN single point, with a search for lower electronic states, in the DFT code (128 atoms): 31 s on one H200.", "PBEsol single point, with a search for lower electronic states, in the DFT code (128 atoms): 17 s on one H200.", "RPBE single point, with a search for lower electronic states, in the DFT code (128 atoms): 22 s on one H200."]}